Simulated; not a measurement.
{"material": "amorphous Si₇₆Mg₁₇Ti₇ oxide", "family": "silicate, aluminate and oxynitride glasses", "design": {"Al": 0, "Mg": 17, "Sr": 0, "La": 0, "Y": 0, "Sc": 0, "Ta": 0, "Ti": 7, "nitrogen": 0}, "nominal_atomic_percent": {"Si": 26.86, "Mg": 6.01, "Ti": 2.47, "O": 64.66}, "method": "One small cell of this glass, which a learned potential quenched from the melt. r²SCAN in the DFT code relaxed the atoms without spin, in a cell whose volume the potential had set, and HSE06 was run on the result. A gap lies between a cell's highest filled and lowest empty levels at Γ, so tail and defect states count. The formation energy is from the elements' crystals and O₂ and N₂ molecules, with no correction. The quench is many orders of magnitude faster than any real melt's, and the glass has no hydrogen or pores, so a deposited film may be denser or lighter. This composition may crystallise or unmix when it is really melted.", "check_against_measurements": "None of these values has been checked against measurements.", "atoms_in_the_cell": {"Mg": 5, "O": 51, "Si": 21, "Ti": 2}, "shows_crystalline_order": false, "formation_energy_ev_per_atom": -2.919, "r2scan_gap_ev": 3.466, "hse06_gap_ev": 4.883, "relaxation": {"converged": true, "steps": 8, "energy_change_ev": -0.127, "largest_force_left_ev_per_angstrom": 0.029}, "structure_from_the_learned_potential": {"cubic_cell_side_angstrom": 10.484, "positions_angstrom": {"Mg": [[1.858, 10.105, 0.738], [5.335, 3.032, 2.703], [9.196, 9.613, 8.284], [0.106, 7.485, 9.722], [5.6, 10.072, 1.943]], "O": [[0.498, 3.152, 10.048], [7.286, 6.819, 9.545], [2.91, 6.653, 2.029], [8.9, 8.442, 4.088], [5.347, 4.928, 9.588], [8.54, 9.38, 6.551], [2.489, 1.441, 10.12], [8.996, 0.606, 4.536], [8.571, 0.727, 9.448], [5.64, 6.934, 0.893], [9.839, 2.669, 3.056], [8.489, 6.932, 1.955], [7.174, 1.775, 7.614], [9.864, 1.375, 7.486], [0.411, 7.078, 2.944], [8.696, 3.246, 5.272], [3.0, 7.686, 4.553], [3.984, 10.119, 4.433], [1.754, 2.454, 7.784], [4.102, 5.779, 5.973], [0.014, 0.183, 1.136], [7.308, 9.496, 1.301], [1.328, 8.129, 0.551], [6.62, 4.936, 5.331], [10.142, 5.672, 9.594], [4.752, 1.591, 8.73], [4.798, 7.495, 8.979], [9.029, 8.716, 10.143], [8.002, 1.68, 1.447], [5.214, 6.145, 3.566], [4.52, 3.692, 4.284], [4.677, 8.277, 6.529], [0.552, 8.942, 8.483], [5.25, 1.075, 6.108], [6.69, 9.812, 4.673], [2.17, 9.145, 2.648], [2.969, 3.96, 9.729], [2.192, 7.676, 6.927], [8.931, 5.719, 4.215], [8.992, 4.092, 0.929], [1.551, 10.478, 6.67], [4.68, 8.366, 2.591], [8.745, 3.437, 8.867], [4.279, 10.436, 0.56], [5.595, 1.162, 3.247], [4.749, 2.601, 0.585], [0.602, 2.063, 5.334], [4.46, 4.858, 1.539], [3.241, 9.51, 8.415], [7.441, 3.777, 3.031], [5.891, 9.9, 8.156]], "Si": [[5.746, 6.483, 9.777], [4.555, 6.554, 2.14], [9.722, 4.206, 9.957], [8.6, 3.032, 2.055], [8.302, 9.659, 5.021], [8.585, 1.933, 8.356], [4.155, 1.292, 10.21], [1.89, 2.795, 9.37], [4.337, 4.141, 0.103], [9.306, 7.061, 3.353], [5.051, 5.078, 4.804], [3.494, 8.861, 3.592], [5.435, 0.377, 4.65], [9.646, 2.092, 4.571], [1.634, 7.648, 2.038], [0.875, 1.472, 6.814], [3.495, 7.273, 6.018], [1.854, 9.15, 7.592], [4.682, 8.812, 8.06], [5.779, 0.977, 7.629], [7.92, 4.469, 4.505]], "Ti": [[8.821, 0.127, 0.732], [7.729, 7.821, 0.598]]}}, "structure_relaxed_by_dft": {"cubic_cell_side_angstrom": 10.484, "positions_angstrom": {"Mg": [[1.771, 10.109, 0.751], [5.329, 3.033, 2.683], [9.222, 9.572, 8.28], [0.156, 7.427, 9.725], [5.643, 10.054, 1.96]], "O": [[0.482, 3.048, 10.056], [7.284, 6.798, 9.571], [2.894, 6.691, 2.032], [8.856, 8.465, 4.078], [5.265, 4.981, 9.586], [8.553, 9.358, 6.562], [2.523, 1.402, 10.133], [8.966, 0.629, 4.58], [8.564, 0.673, 9.412], [5.619, 6.947, 0.915], [9.826, 2.63, 3.054], [8.584, 6.921, 1.925], [7.194, 1.774, 7.586], [9.866, 1.378, 7.48], [0.426, 7.124, 3.027], [8.697, 3.272, 5.263], [3.002, 7.711, 4.536], [3.979, 10.168, 4.443], [1.765, 2.408, 7.795], [4.051, 5.744, 5.934], [10.426, 0.198, 1.137], [7.344, 9.446, 1.327], [1.279, 8.147, 0.603], [6.6, 4.933, 5.315], [10.228, 5.601, 9.587], [4.775, 1.611, 8.717], [4.821, 7.556, 9.005], [9.064, 8.67, 10.137], [7.967, 1.7, 1.406], [5.192, 6.154, 3.573], [4.52, 3.669, 4.264], [4.681, 8.223, 6.509], [0.589, 8.921, 8.506], [5.247, 1.149, 6.086], [6.674, 9.843, 4.716], [2.177, 9.187, 2.656], [2.924, 3.94, 9.755], [2.184, 7.666, 6.903], [8.907, 5.743, 4.213], [9.042, 4.096, 0.954], [1.509, 10.457, 6.653], [4.679, 8.4, 2.616], [8.735, 3.41, 8.911], [4.404, 10.455, 0.534], [5.624, 1.165, 3.225], [4.751, 2.626, 0.576], [0.602, 2.076, 5.336], [4.419, 4.859, 1.556], [3.258, 9.519, 8.34], [7.441, 3.775, 3.023], [5.892, 9.912, 8.081]], "Si": [[5.738, 6.509, 9.807], [4.536, 6.572, 2.155], [9.751, 4.163, 9.971], [8.601, 3.027, 2.062], [8.283, 9.671, 5.05], [8.596, 1.916, 8.359], [4.197, 1.297, 10.202], [1.884, 2.748, 9.38], [4.297, 4.163, 0.112], [9.308, 7.086, 3.372], [5.029, 5.054, 4.785], [3.498, 8.908, 3.601], [5.435, 0.419, 4.647], [9.637, 2.099, 4.583], [1.619, 7.681, 2.087], [0.87, 1.462, 6.805], [3.483, 7.249, 5.994], [1.854, 9.136, 7.568], [4.702, 8.814, 8.012], [5.788, 0.996, 7.596], [7.909, 4.484, 4.499]], "Ti": [[8.776, 0.148, 0.714], [7.798, 7.812, 0.594]]}}, "run_times": ["a learned potential's quench at 7 K/ps in LAMMPS, 4 melts to a run, 4 runs (399 atoms): 3,603 to 5,520 s each on 4 vCPUs (AMD EPYC).", "a learned potential's quench of 6 small cells in LAMMPS (79 atoms): 245 s on 4 vCPUs (AMD EPYC).", "r²SCAN relaxation, 6 runs (79 to 82 atoms): 31 to 145 s each on 16 vCPUs (AMD EPYC, Intel Xeon).", "r²SCAN single point, 6 runs (79 to 82 atoms): 5 to 26 s each on 16 vCPUs (AMD EPYC, Intel Xeon).", "HSE06 single point, 6 runs (79 to 82 atoms): 13 to 26 s each on 16 vCPUs (AMD EPYC, Intel Xeon)."]}